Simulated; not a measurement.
{"series": "The slip by 1/3[1 -1 0 0] on (0 0 0 1) in hcp Re, by biaxial strain", "what_changes": "the biaxial strain", "about": "These values are gathered from the members' own records, and the series may have further members that aren't given here. A pair of members is compared in the methods that have both. The methods disagree on it if two put it in opposite orders, each by more than any stated margin, and it's otherwise too close to tell if one is within that margin. Signs are counted likewise. A percentage is null where the mean size is within the margin. Agreement between methods doesn't show that they're right.", "quantities": [{"quantity": "the highest energy on the straight path, in mJ/m²", "methods_and_checks": [{"for": ["−2% of biaxial strain", "+2% of biaxial strain"], "about": "r²SCAN relaxed a member in the DFT code, with plane waves and PAW, and any other functional is a single point on that structure, scaled to its own volume but for HSE06 and TASK. The strain lies in the fault's plane, and the crystal is free along the normal. The energy of slip hasn't been checked against measurements. The effect of strain or of carriers hasn't been checked against measurements."}, {"for": ["none"], "about": "r²SCAN relaxed a member in the DFT code, with plane waves and PAW, and any other functional is a single point on that structure, scaled to its own volume but for HSE06 and TASK. The energy of slip hasn't been checked against measurements."}], "members": [{"member": "−2% of biaxial strain", "r2SCAN": 738.0, "PBEsol": 792.0, "RPBE": 716.0, "LDA": 810.0}, {"member": "none", "r2SCAN": 662.0, "PBEsol": 741.0, "RPBE": 660.0, "LDA": 762.0}, {"member": "+2% of biaxial strain", "r2SCAN": 580.0, "PBEsol": 681.0, "RPBE": 596.0, "LDA": 709.0}], "agreement": {"margin": 5.0, "all methods": {"on_each_member's_sign": {"agree": 3, "disagree": 0}, "on_each_pair's_order": {"agree": 3, "disagree": 0}}, "PBEsol against r2SCAN": {"on_each_member's_sign": {"agree": 3, "disagree": 0}, "on_each_pair's_order": {"agree": 3, "disagree": 0}, "mean_difference": 78.0, "mean_absolute_difference_as_percent_of_the_mean_size": 11.8, "mean_absolute_difference_in_changes_between_members_as_percent_of_their_mean_size": 29.7}, "RPBE against r2SCAN": {"on_each_member's_sign": {"agree": 3, "disagree": 0}, "on_each_pair's_order": {"agree": 3, "disagree": 0}, "mean_difference": -2.67, "mean_absolute_difference_as_percent_of_the_mean_size": 2.0, "mean_absolute_difference_in_changes_between_members_as_percent_of_their_mean_size": 24.1}, "LDA against r2SCAN": {"on_each_member's_sign": {"agree": 3, "disagree": 0}, "on_each_pair's_order": {"agree": 3, "disagree": 0}, "mean_difference": 100.0, "mean_absolute_difference_as_percent_of_the_mean_size": 15.2, "mean_absolute_difference_in_changes_between_members_as_percent_of_their_mean_size": 36.1}}}]}